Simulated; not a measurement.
{"property": "nucleation of a metal on a surface: a small cluster, flat against heaped", "metal": "Nb", "atoms": 2, "substrate": "bare Ge(100), with buckled dimers (p(2×2))", "series": ["Nb clusters on bare Ge(100), with buckled dimers (p(2×2)), by the number of atoms", "Clusters of 2 atoms on bare Ge(100), with buckled dimers (p(2×2)), by the metal", "Clusters of 2 Nb atoms, by the substrate"], "slab": "The slab was cut from the bulk crystal, with 7 atomic layers and an H-capped back. The lowest 2 layers and their H are held. Its cell has 72 atoms. The p(2×2) buckling stands in for the real face's closely related c(4×2).", "method": "Plane-wave PAW DFT, with a dipole correction, a 2×2 k-mesh shifted off Γ and 0.03 eV of Gaussian smearing, from which the energies are extrapolated to none. r²SCAN+rVV10 (cutoff 510 eV) chose the structures. PBEsol (510 eV) and rev-vdW-DF2 (510 eV) relaxed those again wherever they give a value, with no wider search. All are on r²SCAN+rVV10's lattice. HSE06+D3(BJ) (510 eV) gives single points on r²SCAN+rVV10's structures. In the DFT code each final energy had a search for lower electronic states with collinear spins, which doesn't try every magnetic order. There is no spin–orbit, zero-point or thermal term, and no vibrations were calculated. The free atom is in each method's lowest state, which needn't be the real atom's.", "search": "The learned potentials PET-MAD-S v1.6.0 and PET-OMat-S v1.0.0 (with D3) and a third one relaxed 350 random, grown and altered starts, and any that split or came within 4.3 Å of its periodic image was dropped. r²SCAN+rVV10 at 450 eV on a 1×1 k-mesh shifted off Γ began to relax 17 of their low structures, and went on with 8, of which 3 had the full settings. A potential also chose some of the relaxations' steps, but every structure here ends on DFT's own forces (at most 0.06 eV/Å, or 0.08 in the other relaxed methods).", "definitions": "A cluster is heaped if an atom sits on top of others, or stands over 1.2 Å above one and clearly further from the slab, so an upright one counts. Any other is called flat, and can be tilted, puckered or even three-dimensional. Either may be a saddle. One under which a bond of the slab has parted counts apart, as reacted. Reactions, alloying and defects weren't searched for. But for their difference, the energies are of the lower of flat and heaped, and a positive binding is a gain.", "known_errors": "This method missed our own marks against measurements. In r²SCAN+rVV10, dimers' binding on metals had a median error of 47% (0.09 eV; always guessing the measured median gives 34%), too strong in 6 of 14, with the right sign in 10 of 11 changes over 0.1 eV. Lone atoms' binding, nearly all on metals, had a median error of 26% (0.53 eV; always guessing the measured median gives 15%), too strong in 21 of 26, with the right sign in 48 of 62 changes over 0.1 eV. Whether the flat cluster of six is the lower gave the observed wetting in 50 of 59 pairs, and wrongly said 'wets' in 9 and 'does not wet' in 0, while guessing that metals alone are wetted gets 50. No nitride, silica or passivated face was among these. A search of twice the effort from another seed, on 25 random pairs of this sort, ended over 0.1 eV lower for 8 of 129 structures and as much higher for 1 (by at most 1.2 eV, or 11% of that one's binding against free atoms). It found 6 forms that the first hadn't, and missed 3. With a denser mesh (and a metal one layer thicker) or a wider sheet, the binding per atom of 12 clusters of four against free atoms moved by at most 0.09 eV (2%). Heaped less flat moved by at most 0.11 eV (10% of its mean size), but for one case whose new search missed the lowest heap, by 2.0 eV.", "doubts": ["Some of these results are doubtful; see the notes after them."], "energies_eV": {"binding per atom, against lone adatoms": {"r²SCAN+rVV10": -0.27, "PBEsol": -0.16, "rev-vdW-DF2": -0.14, "HSE06+D3(BJ)": -0.11}, "binding of the last atom, against a lone adatom": {"r²SCAN+rVV10": -0.54, "PBEsol": -0.32, "rev-vdW-DF2": -0.28, "HSE06+D3(BJ)": -0.21}, "energy per atom over the bulk metal": {"r²SCAN+rVV10": 1.32, "PBEsol": 1.35, "rev-vdW-DF2": 1.36}, "binding per atom, against free atoms": {"r²SCAN+rVV10": 5.44, "PBEsol": 6.36, "rev-vdW-DF2": 5.98, "HSE06+D3(BJ)": 5.42}}, "agreement_on_the_sign": {"binding per atom, against lone adatoms": "all 4 methods agree"}, "forms_not_found": {"heaped": "Of the heaped structures that r²SCAN+rVV10 followed, 6 became flat."}, "reacted_over_the_lowest_intact_in_r²SCAN+rVV10_eV": -0.77, "structures_in_r²SCAN+rVV10": {"surface_cell_ang": [[11.31, 0.0], [0.0, 11.31]], "flat": {"shape": "a line", "raised_atoms": 0, "distances_between_neighbours_ang": [2.31], "each_atom's_nearest_in_the_slab_ang": ["Ge 2.68, Ge 2.68, Ge 2.75, Ge 2.75, Ge 2.93", "Ge 2.70, Ge 2.70, Ge 2.76, Ge 2.76, Ge 2.95"], "heights_over_the_clean_slab's_highest_atom_but_H_ang": [-0.39, -0.45], "largest_move_of_a_slab_atom_but_H_ang": 0.96, "bader_charge_e": 1.55, "atoms'_Hirshfeld_moments_muB": [0.0, 0.0], "moment_of_the_cell_muB": 0.0, "highest_filled_and_lowest_empty_level_on_the_mesh_from_the_vacuum_eV": [-5.08, -4.45], "binding_within_the_cluster_lifted_off_and_frozen_eV": 3.11, "binding_of_that_frozen_cluster_to_the_slab_eV": 7.78, "distance_to_its_periodic_image_ang": 9.8, "atoms_from_its_middle_ang": ["Nb 0.82 0.82 0.03", "Nb -0.82 -0.82 -0.03"], "nearest_slab_atoms_ang": ["Ge 3.28 -0.23 0.19", "Ge -0.23 3.28 0.19", "Ge 0.48 -3.16 0.32", "Ge -3.16 0.48 0.32", "Ge 1.55 -1.48 -1.30", "Ge -1.48 1.55 -1.30", "Ge 0.07 0.07 -2.70"]}, "reacted": {"shape": "a line", "distances_between_neighbours_ang": [2.96], "each_atom's_nearest_in_the_slab_ang": ["Ge 2.56, Ge 2.57, Ge 2.66, Ge 2.66, Ge 2.71, Ge 2.80", "Ge 2.56, Ge 2.57, Ge 2.66, Ge 2.66, Ge 2.71, Ge 2.80"], "heights_over_the_clean_slab's_highest_atom_but_H_ang": [-0.46, -0.46], "slab_bonds_parted": {"Ge–Ge": 1}, "largest_move_of_a_slab_atom_but_H_ang": 1.27, "bader_charge_e": 1.89, "atoms'_Hirshfeld_moments_muB": [0.0, 0.0], "moment_of_the_cell_muB": 0.0, "highest_filled_and_lowest_empty_level_on_the_mesh_from_the_vacuum_eV": [-5.25, -4.61], "distance_to_its_periodic_image_ang": 9.5, "atoms_from_its_middle_ang": ["Nb 1.05 1.05 0.00", "Nb -1.05 -1.05 0.00"], "nearest_slab_atoms_ang": ["Ge -3.02 -0.03 -1.26", "Ge 0.03 3.02 -1.26", "Ge 3.05 -0.01 -1.21", "Ge 0.01 -3.05 -1.21", "Ge -1.56 1.56 0.13", "Ge 1.56 -1.56 0.18", "Ge -1.31 -1.37 -2.67", "Ge 1.37 1.31 -2.67", "Ge -3.70 -1.85 0.40", "Ge 1.85 3.70 0.40", "Ge -1.84 -3.72 0.44", "Ge 3.72 1.84 0.45"]}}, "states_in_HSE06+D3(BJ)": {"flat": {"moment_of_the_cell_muB": 0.0, "highest_filled_and_lowest_empty_level_on_the_mesh_from_the_vacuum_eV": [-5.2, -4.26]}, "clean slab": {"band_edges_from_the_vacuum_on_a_2x2_mesh_through_Gamma_eV": [-5.05, -4.41]}}, "lone_adatom": {"binding_against_the_free_atom_eV": {"r²SCAN+rVV10": 5.71, "PBEsol": 6.51, "rev-vdW-DF2": 6.12, "HSE06+D3(BJ)": 5.53}, "in_r²SCAN+rVV10": {"each_atom's_nearest_in_the_slab_ang": ["Ge 2.49, Ge 2.51, Ge 2.55, Ge 2.55, Ge 2.55, Ge 2.55"], "heights_over_the_clean_slab's_highest_atom_but_H_ang": [-0.29], "largest_move_of_a_slab_atom_but_H_ang": 0.74, "bader_charge_e": 1.01, "atoms'_Hirshfeld_moments_muB": [0.0], "moment_of_the_cell_muB": 1.0, "highest_filled_and_lowest_empty_level_on_the_mesh_from_the_vacuum_eV": [-4.97, -4.35]}}, "free_atom's_unpaired_electrons": {"r²SCAN+rVV10": 5.0, "PBEsol": 5.0, "rev-vdW-DF2": 5.0, "HSE06+D3(BJ)": 5.0}, "bulk_metal_cohesive_energy_eV": {"r²SCAN+rVV10": 6.76, "PBEsol": 7.7, "rev-vdW-DF2": 7.34}, "clean_slab_in_r²SCAN+rVV10": {"band_edges_from_the_vacuum_on_a_2x2_mesh_through_Gamma_eV": [-4.95, -4.65]}, "notes_on_the_results": {"doubts": ["Under the lone adatom, a slab atom over 4.5 Å away moved by 0.5 Å, so its energy may include a change of the surface itself.", "Under the flat cluster, a slab atom over 4.5 Å away moved by 1.0 Å, so its energy may include a change of the surface itself.", "The lone adatom is only metastable. A separate search found one that stretches or opens a bond of the surface, and is more strongly bound by 0.41 eV in r²SCAN+rVV10 (7% of its binding).", "With 2 Nb a reacted structure lies lower in r²SCAN+rVV10, so the intact ones that the energies use are only metastable.", "The program questioned the state or energy of the free atom in PBEsol (fractionally_occupied_shell) and the free atom in rev-vdW-DF2 (fractionally_occupied_shell)."]}, "run_times": ["relaxations with a learned potential, and not DFT, 5 runs (73 to 74 atoms): 1 to 10 s each on one shared H100.", "search for a cluster's structures on the learned potential PET-MAD-S v1.6.0, 2 runs (73 to 74 atoms): 212 to 283 s each on 8 vCPUs (Intel Xeon).", "search for a cluster's structures on the learned potential PET-OMat-S v1.0.0, 2 runs (73 to 74 atoms): 106 to 288 s each on 8 vCPUs (Intel Xeon).", "r²SCAN+rVV10 points of a first look at a cluster, in the DFT code, 9 runs (73 to 74 atoms): 13 to 18 s each on one H100.", "r²SCAN+rVV10 points of a first look at a cluster (first steps chosen on PET-MAD-S v1.6.0, corrected to them), in the DFT code, 9 runs (73 to 74 atoms): 21 to 35 s each on one H100.", "r²SCAN+rVV10 points of a first look at a cluster (first steps chosen on PET-OMat-S v1.0.0, corrected to them), in the DFT code, 7 runs (73 to 74 atoms): 19 to 40 s each on one H100.", "r²SCAN+rVV10 points that relax a cluster (first steps chosen on PET-MAD-S v1.6.0, corrected to them), in the DFT code, 4 runs (73 to 74 atoms): 17 to 29 s each on one H100.", "r²SCAN+rVV10 points that relax a cluster, in the DFT code (74 atoms): 12 s on one H100.", "r²SCAN+rVV10 points that relax a cluster (first steps chosen on PET-OMat-S v1.0.0, corrected to them), in the DFT code, 5 runs (73 to 74 atoms): 18 to 44 s each on one H100.", "r²SCAN+rVV10 points that relax a cluster, with the search for lower states (first steps chosen on PET-MAD-S v1.6.0, corrected to them), in the DFT code, 2 runs (73 to 74 atoms): 35 to 39 s each on one H100.", "r²SCAN+rVV10 points that relax a cluster, with the search for lower states (first steps chosen on PET-OMat-S v1.0.0, corrected to them), in the DFT code, 2 runs (74 atoms): 38 to 39 s each on one H100.", "PBEsol points that relax a cluster, with the search for lower states (first steps chosen on PET-MAD-S v1.6.0, corrected to them), in the DFT code, 2 runs (73 to 74 atoms): 34 to 39 s each on one H100.", "rev-vdW-DF2 points that relax a cluster, with the search for lower states (first steps chosen on PET-MAD-S v1.6.0, corrected to them), in the DFT code, 2 runs (73 to 74 atoms): 28 to 30 s each on one H100.", "HSE06+D3(BJ) single point of a cluster on its slab, with the search for lower states, in the DFT code, 2 runs (73 to 74 atoms): 43 to 54 s each on one H100.", "r²SCAN+rVV10 single points of a cluster lifted off its slab, with the search for lower states, in the DFT code (2 atoms): 14 s on one H100.", "r²SCAN+rVV10 relaxation of a clean slab (72 atoms): 172 s on 16 vCPUs (AMD EPYC).", "test of whether clusters break a slab's bonds, on the learned potential PET-MAD-S v1.6.0 (76 atoms): 218 s on 4 vCPUs (AMD EPYC).", "test of whether clusters break a slab's bonds, on the learned potential PET-OMat-S v1.0.0 (76 atoms): 148 s on 4 vCPUs (AMD EPYC).", "drawing of a cluster's random starts, 14 runs (73 to 78 atoms): 2 to 4 s each on 4 vCPUs (AMD EPYC, Intel Xeon).", "PBEsol relaxation of a clean slab, 2 runs (72 atoms): 30 to 645 s each on 16 vCPUs (AMD EPYC, Intel Xeon).", "rev-vdW-DF2 relaxation of a clean slab, 2 runs (72 atoms): 38 to 236 s each on 16 vCPUs (AMD EPYC).", "r²SCAN+rVV10 single point of a clean slab, with the search for lower states, in the DFT code (72 atoms): 139 s on 16 vCPUs (AMD EPYC).", "r²SCAN+rVV10 states of a free atom in the DFT code (1 atoms): 89 s on 8 vCPUs (AMD EPYC).", "r²SCAN+rVV10 relaxation of a bulk metal in the DFT code (1 atoms): 17 s on 8 vCPUs (AMD EPYC).", "r²SCAN+rVV10 single point of a clean slab, for its band edges, in the DFT code (72 atoms): 9 s on one H200.", "PBEsol single point of a clean slab, with the search for lower states, in the DFT code (72 atoms): 320 s on 16 vCPUs (Intel Xeon).", "PBEsol states of a free atom in the DFT code (1 atoms): 17 s on 8 vCPUs (AMD EPYC).", "PBEsol relaxation of a bulk metal in the DFT code (1 atoms): 14 s on 8 vCPUs (AMD EPYC).", "rev-vdW-DF2 single point of a clean slab, with the search for lower states, in the DFT code (72 atoms): 114 s on 16 vCPUs (AMD EPYC).", "rev-vdW-DF2 states of a free atom in the DFT code (1 atoms): 48 s on 8 vCPUs (AMD EPYC).", "rev-vdW-DF2 relaxation of a bulk metal in the DFT code (1 atoms): 13 s on 8 vCPUs (AMD EPYC).", "HSE06+D3(BJ) single point of a clean slab, with the search for lower states, in the DFT code (72 atoms): 42 s on one H200.", "HSE06+D3(BJ) states of a free atom in the DFT code (1 atoms): 251 s on 8 vCPUs (AMD EPYC).", "HSE06+D3(BJ) single point of a clean slab, for its band edges, in the DFT code (72 atoms): 19 s on one H200."]}